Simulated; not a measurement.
{"property": "how strain changes a point defect's energies", "host": "zinc-blende BN", "formula": "BN", "defect": "O on a site of N paired with a vacancy of N", "symbol": "O_N–v_N", "method": "Plane-wave PAW DFT, in a supercell of 256 sites with one k-point away from Γ, Gaussian smearing of 0.01 eV and no symmetry, at 0 K and without vibrations, dispersion or spin–orbit coupling. Each charge starts from its own lowest site, structure and spin, which a search of many sites, rebonded shapes and random moves had found in r²SCAN and HSE06, without strain and with an older build. Other low shapes or spins were tried again here, and any that came lower was taken. HSE06 relaxed the atoms to 0.005 eV/Å without strain, and to 0.01 at each strain of the series. DD-r²SCAN and r²SCAN each moved the atoms again, without strain. Each method has its own lattice and elastic constants, and its cutoff's middle is 510 eV in HSE06, 570 eV in DD-r²SCAN and 570 eV in r²SCAN. DD-r²SCAN is a dielectric-dependent global hybrid on r²SCAN, whose 22.4% of exact exchange is the inverse of r²SCAN's optical permittivity. G₀W₀ gives only the slope of the host's gap, on r²SCAN's orbitals and lattice and among 6×6×6 k-points. Each relaxed cell was searched for lower electronic states. A strained one starts from the unstrained structure and magnetic order, so another form may come lower under strain. Dipoles come from the stress less the perfect supercell's, averaged over the defect's own symmetry. Charged formation energies have Kumagai and Oba's correction, with r²SCAN's static permittivity and its slope in the strain. Their dipoles take the band edge's own slope, in place of the program's estimated offset.", "known_error": "Against measurements, and as a share of their mean size, HSE06 missed the volumes of 12 dopants in Si, Ge, GaAs and diamond by 20% on average, the pressure shifts of 16 levels in Si, Ge, GaAs and InP by 19%, and the traceless dipoles of 6 defects in Si and diamond by 26%, with every clear sign right. Most of those levels' shifts are largely the band's own. No other host was checked, and so no oxide or nitride.", "definitions": "Strain and stress are positive in tension. The conventional cell's a lies along x and its b in the plane of x and y, and tensors are listed as xx, yy, zz, yz, xz and xy. The elastic dipole is minus the formation energy's slope in the strain, with the atoms' chemical potentials fixed. The relaxation volume is that energy's slope in the pressure, where 1 Å³ is 6.24 meV/GPa. It's the crystal's change of volume at a fixed number of sites. An atom's listed neighbours are only its nearest, and may leave out bonds that are over about a tenth longer. So these volumes and the series leave out the new site that a vacancy's atom may take elsewhere, which its formation volume and enthalpy would include. A charged defect's values depend on where its electrons go, and have the Fermi level tied to the valence band's top unless they name the conduction band. Where a strain splits either edge, dipoles and slopes take its mean, while the series takes the highest valence state and the lowest conduction one. Under biaxial strain the crystal is a film on the named plane with a free face, and under uniaxial stress a bar along the named direction with free sides, both by linear elasticity. Slopes are for the printed orientation under each equivalent plane or direction. The series takes at each sign the one that lowers the energy most, as if the defect could turn. Each charge is oriented and turned by itself, so the difference of two charges' printed slopes needn't be a level's.", "notes": ["At the charge +2: In the search this pair lay above its separated parts at every Fermi level, so it isn't bound, and would last only while they can't move."], "host_crystal": {"space_group": "F-43m", "a_b_c_Å": {"HSE06": [3.596, 3.596, 3.596], "DD-r²SCAN": [3.592, 3.592, 3.592], "r²SCAN": [3.61, 3.61, 3.61]}, "volume_per_atom_Å3": {"HSE06": 5.81, "DD-r²SCAN": 5.79, "r²SCAN": 5.88}, "bulk_modulus_GPa": {"HSE06": 404, "DD-r²SCAN": 411, "r²SCAN": 390}, "elastic_constants_in_HSE06_GPa": {"C11": 841, "C12": 186, "C44": 482}, "band_gap_eV": {"HSE06": 5.8, "DD-r²SCAN": 6.7, "r²SCAN": 5.0}, "gap_under_pressure_meV_per_GPa": {"HSE06": 3.3, "DD-r²SCAN": 3.8, "r²SCAN": 3.3, "G₀W₀": 5.0}, "dipole_to_add_per_unit_charge_for_the_conduction_band_in_HSE06_eV": [1.3, 1.3, 1.3, 0.0, 0.0, 0.0]}, "states": [{"charge": 2, "net_spin_μB": 0, "structure_in_HSE06": {"point_group_within_0.04_Å": "m", "in_words": "One O has 4 B at 1.57 to 1.70 Å, and lies on a site of N, which in the perfect crystal has 4 neighbours at a mean 1.56 Å. A site of N, which in the perfect crystal has 4 neighbours at a mean 1.56 Å, is empty, with 4 B at 1.55 to 1.70 Å from its middle.", "nearest_atoms_Å": ["O -0.89 -0.89 0.00", "B 0.01 0.01 0.93", "B -1.86 0.04 -0.94", "B 0.04 -1.86 -0.94", "B -0.09 1.85 -0.95", "B 1.85 -0.09 -0.95", "B -1.87 -1.87 0.96", "B 1.86 1.86 0.99"]}, "Bader_charges_and_volumes_in_HSE06": "O -1.58 e and 9.3 Å³; the perfect host's B +2.24 e and 1.5 Å³; the perfect host's N -2.24 e and 10.1 Å³", "elastic_dipole_eV": {"HSE06": [0.2, 0.2, -0.7, 0.8, 0.8, -0.8], "DD-r²SCAN": [0.2, 0.2, -0.8, 0.9, 0.9, -0.8], "r²SCAN": [0.7, 0.7, -0.2, 0.7, 0.7, -0.8]}, "relaxation_volume_Å3": {"HSE06": 0.0, "DD-r²SCAN": -0.1, "r²SCAN": 0.2}, "relaxation_volume_with_the_Fermi_level_at_the_conduction_band_Å3": {"HSE06": 1.0, "DD-r²SCAN": 1.1, "r²SCAN": 1.2}, "slopes_of_the_formation_energy": {"meV_per_%_of_biaxial_strain": {"(0 0 1)": {"HSE06": -7, "DD-r²SCAN": -7, "r²SCAN": -14}, "(0 1 0), (1 0 0)": {"HSE06": 6, "DD-r²SCAN": 7, "r²SCAN": -2}}, "meV_per_%_of_strain_under_uniaxial_stress": {"[1 1 0]": {"HSE06": 4, "DD-r²SCAN": 5, "r²SCAN": 1}, "[1 -1 0]": {"HSE06": -12, "DD-r²SCAN": -12, "r²SCAN": -15}, "[1 0 -1], [0 1 -1]": {"HSE06": 11, "DD-r²SCAN": 12, "r²SCAN": 6}, "[0 1 1], [1 0 1]": {"HSE06": -5, "DD-r²SCAN": -5, "r²SCAN": -8}}}}, {"charge": 0, "net_spin_μB": 0, "structure_in_HSE06": {"point_group_within_0.04_Å": "m", "in_words": "One O has 3 B at 1.52 Å, and lies 0.20 Å from a site of N, which in the perfect crystal has 4 neighbours at a mean 1.56 Å. One B lies between the sites, with 2 N at 1.67 Å and 1 B at 1.72 Å. A site of N, which in the perfect crystal has 4 neighbours at a mean 1.56 Å, is empty, with 3 B at 1.56 to 1.61 Å from its middle. A site of B, which in the perfect crystal has 4 neighbours at a mean 1.56 Å, is empty, with 2 N at 1.52 Å and 1 O at 1.75 Å from its middle.", "nearest_atoms_Å": ["O -0.53 -1.12 -1.12", "B 0.46 0.43 0.43", "B 0.47 -1.93 -1.93", "N 1.33 -0.92 0.86", "B -1.34 -0.13 -1.94", "B -1.34 -1.94 -0.13", "N 1.33 0.86 -0.92", "B -1.35 1.63 -0.14", "B -1.35 -0.14 1.63", "B 0.68 1.63 1.63"]}, "Bader_charges_and_volumes_in_HSE06": "O -1.62 e and 9.3 Å³; B +0.80 e and 5.7 Å³", "elastic_dipole_eV": {"HSE06": [2.2, -4.7, -4.7, 3.2, 16.2, 16.2], "DD-r²SCAN": [2.5, -4.5, -4.5, 3.1, 16.6, 16.6], "r²SCAN": [2.4, -4.1, -4.1, 2.7, 15.9, 15.9]}, "relaxation_volume_Å3": {"HSE06": -1.0, "DD-r²SCAN": -0.9, "r²SCAN": -0.8}, "slopes_of_the_formation_energy": {"meV_per_%_of_biaxial_strain": {"(0 0 1), (0 1 0)": {"HSE06": 5, "DD-r²SCAN": 1, "r²SCAN": -1}, "(1 0 0)": {"HSE06": 104, "DD-r²SCAN": 102, "r²SCAN": 92}}, "meV_per_%_of_strain_under_uniaxial_stress": {"[1 1 0], [1 0 1]": {"HSE06": -158, "DD-r²SCAN": -164, "r²SCAN": -158}, "[1 -1 0], [1 0 -1]": {"HSE06": 163, "DD-r²SCAN": 164, "r²SCAN": 158}, "[0 1 1]": {"HSE06": 21, "DD-r²SCAN": 21, "r²SCAN": 20}, "[0 1 -1]": {"HSE06": 84, "DD-r²SCAN": 82, "r²SCAN": 73}}}}], "levels": [{"transition": "(+2/0)", "above_the_valence_band_eV": {"HSE06": 3.04, "DD-r²SCAN": 3.49, "r²SCAN": 2.49}, "growth_of_its_distance_from_the_valence_band_meV_per_GPa": {"HSE06": -3, "DD-r²SCAN": -2, "r²SCAN": -3}, "growth_of_its_distance_from_the_conduction_band_meV_per_GPa": {"HSE06": 6, "DD-r²SCAN": 6, "r²SCAN": 6}}], "agreement_of_the_methods": "Each of the defect's volumes and slopes has 3 methods. Of the 12 that aren't close to zero, they agree on every sign, and their range is a median 15% of the largest size. They agree on the order of the charges' volumes.", "series_in_HSE06": {"hydrostatic_pressure": {"volume_change_%": [-1.5, 0.0, 1.5], "pressure_GPa": [6.24, 0.0, -5.89], "band_gap_eV": [5.824, 5.805, 5.784], "charge_+2": {"change_in_formation_energy_meV": [-2, 0, -9], "the_same_at_the_conduction_band_meV": [37, 0, -50], "mean_distance_from_O_to_its_4_nearest_B_Å": [1.624, 1.634, 1.645], "mean_distance_from_an_empty_site_of_N_to_its_neighbours_Å": [1.631, 1.648, 1.664]}, "charge_0": {"change_in_formation_energy_meV": [-43, 0, 30], "mean_distance_from_O_to_its_3_nearest_B_Å": [1.512, 1.519, 1.526], "mean_distance_from_an_empty_site_of_N_to_its_neighbours_less_any_that_has_left_its_site_Å": [1.565, 1.58, 1.594]}, "(+2/0)_above_the_valence_band_eV": [3.019, 3.04, 3.059]}, "biaxial_strain_on_(0 0 1)_unless_another_is_named": {"strain_%": [-2.0, -1.0, 0.0, 1.0, 2.0], "stress_GPa": [-20.32, -9.8, 0.0, 9.12, 17.6], "volume_change_per_unit_strain": 1.56, "band_gap_eV": [5.566, 5.687, 5.805, 5.522, 5.257], "rise_of_the_valence_top_beyond_its_mean_slope_meV": [110, 52, 0, 95, 186], "what_spin–orbit_coupling_would_add_to_that_rise_meV": [-1, -1, 0, -8, -7], "charge_+2": {"plane": ["(0 1 0)", "(0 1 0)", null, "(0 0 1)", "(0 0 1)"], "change_in_formation_energy_meV": [149, 86, 0, 164, 291], "the_same_at_the_conduction_band_meV": [-328, -149, 0, -401, -804], "mean_distance_from_O_to_its_4_nearest_B_Å": [1.613, 1.623, 1.634, 1.644, 1.654], "mean_distance_from_an_empty_site_of_N_to_its_neighbours_Å": [1.613, 1.63, 1.648, 1.664, 1.68]}, "charge_0": {"plane": ["(1 0 0)", "(1 0 0)", null, "(0 0 1)", "(0 0 1)"], "change_in_formation_energy_meV": [-284, -122, 0, -10, -47], "mean_distance_from_O_to_its_3_nearest_B_Å": [1.508, 1.513, 1.519, 1.527, 1.535], "mean_distance_from_an_empty_site_of_N_to_its_neighbours_less_any_that_has_left_its_site_Å": [1.545, 1.562, 1.58, 1.594, 1.608]}, "(+2/0)_above_the_valence_band_eV": [2.823, 2.936, 3.04, 2.953, 2.871]}, "uniaxial_stress_along_[1 1 0]_unless_another_is_named": {"strain_%": [-1.0, 0.0, 1.0], "stress_GPa": [-9.84, 0.0, 9.25], "volume_change_per_unit_strain": 0.79, "band_gap_eV": [5.718, 5.805, 5.655], "rise_of_the_valence_top_beyond_its_mean_slope_meV": [53, 0, 47], "what_spin–orbit_coupling_would_add_to_that_rise_meV": [-7, 0, -7], "charge_+2": {"direction": ["[1 0 -1]", null, "[1 -1 0]"], "change_in_formation_energy_meV": [84, 0, 70], "the_same_at_the_conduction_band_meV": [-89, 0, -229], "mean_distance_from_O_to_its_4_nearest_B_Å": [1.628, 1.634, 1.641], "mean_distance_from_an_empty_site_of_N_to_its_neighbours_Å": [1.639, 1.648, 1.657]}, "charge_0": {"direction": ["[1 -1 0]", null, "[1 1 0]"], "change_in_formation_energy_meV": [-175, 0, -164], "mean_distance_from_O_to_its_3_nearest_B_Å": [1.513, 1.519, 1.521], "mean_distance_from_an_empty_site_of_N_to_its_neighbours_less_any_that_has_left_its_site_Å": [1.575, 1.58, 1.589]}, "(+2/0)_above_the_valence_band_eV": [2.91, 3.04, 2.922]}}, "run_times": ["r²SCAN relaxation and search for lower states of the perfect supercell, in the DFT code (256 atoms): 100 s on 8 vCPUs (AMD EPYC).", "r²SCAN relaxation, in the DFT code, 6 runs (255 atoms): 39 to 56 s each on 8 vCPUs (AMD EPYC, Intel Xeon).", "HSE06 relaxation and search for lower states of the perfect supercell, in the DFT code (256 atoms): 29 s on one H200.", "HSE06 relaxation and search for lower states, in the DFT code, 2 runs (255 atoms): 29 to 31 s each on one H200.", "HSE06 relaxations and searches for lower states under strain of the perfect supercell, in the DFT code (256 atoms): 44 s on one H100.", "HSE06 relaxations and searches for lower states under strain of the perfect supercell, in the DFT code, 6 runs (256 atoms): 42 to 103 s each on one H200.", "HSE06 relaxations and searches for lower states under strain, in the DFT code, 2 runs (255 atoms): 158 to 164 s each on one H200.", "DD-r²SCAN relaxation and search for lower states of the perfect supercell, in the DFT code (256 atoms): 29 s on one H200.", "DD-r²SCAN relaxation and search for lower states, in the DFT code, 2 runs (255 atoms): 31 to 34 s each on one H200.", "r²SCAN relaxation and search for lower states, in the DFT code, 2 runs (255 atoms): 182 to 278 s each on 8 vCPUs (Intel Xeon)."]}